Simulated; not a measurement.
{"material": "R-3m RbLaS₂(10-14) on F-43m InP(110)", "family": "junctions of semiconductors and insulators", "design": {"substrate": "InP", "film": "RbLaS2", "fit": 1}, "method": "One abrupt interface between two stoichiometric slabs in vacuum, at 0 K, with the film strained to the substrate. Indices are on the axes of each space group's standard setting. Each crystal was relaxed beforehand in r²SCAN+rVV10 in VASP. The learned potential PET-MAD ranked its faces and endings, and with D3 chose the arrangement, and but for magnetic metals and some other magnets set the film's thinning and inner displacements and each slab's far face, which DFT holds as they are. r²SCAN+rVV10 in our DFT code (PAW, 480 eV, dipole correction) relaxed up to 6 Å on each side of the interface, and the same atoms of each slab alone, for up to three pairs of endings. The values are those of the pair with the highest work of separation less the cost of its two cuts, which is the potential's less what the bare slabs gain in DFT. Band edges are those of the unstrained bulk crystals in HSE06, plus any spin–orbit shift from r²SCAN in VASP, lined up by the atoms' potentials in each slab's middle, and followed to the interface along any field there.", "check_against_measurements": {"summary": "The valence offsets were compared with published measurements on 103 pairs, whatever face was measured, and the conduction offsets on 40, many of them derived from measured gaps. They were 0.91 and 0.93 eV off (root mean square). Half of the valence offsets were within 0.38 eV, but 19 missed by over 1 eV, and the worst by 3.9 eV. Sorted afterwards, those with a face that is said to be made neutral by a partly filled plane, or with a warning of a field, did no better than predicting no change, and those with a gap of over 6 eV were about 1.2 eV off. The work and the dipole are unchecked. About a fifth of the library was added after this comparison: most of its magnets, ordered alloys and semimetals, every crystal of over 24 atoms, and those with Pr, Nd or a noble gas.", "properties": {"valence offset": {"bar": "missed, with a mean error in a change of 0.92 eV, against a bar of 0.35 and 1.76 for predicting no change", "least_change_taken_as_resolved": "0.95 eV"}, "conduction offset": {"bar": "missed, with a mean error in a change of 0.70 eV, against a bar of 0.35 and 1.42 for predicting no change", "least_change_taken_as_resolved": "0.95 eV"}}}, "known_limit": "Our DFT code often warns that a k-mesh, which is shifted off Γ, lacks the crystal's symmetry. For 107 bulk crystals with that warning, the HSE06 gaps were within 0.1 eV of VASP's. Its effect on the slabs is untested.", "warnings": ["Nothing tests how far the two crystals would react in time, or whether this interface could be grown. Other faces, endings or oxygen contents can give very different values."], "substrate": {"formula": "InP", "space_group": "F-43m", "lattice_lengths_A": [5.886, 5.886, 5.886], "face": "(110)", "cells_in_the_ending": 1, "outer_planes_before_relaxing": "InP, InP at 2.1 Å", "on_the_relaxed_bare_face": "each element's outermost atom lies at a depth of 0.0 Å for P and 0.7 Å for In", "hse06_gap_eV": 1.38, "r2scan_rvv10_gap_without_spin_orbit_coupling_eV": 1.06, "spin_orbit_coupling_included": true, "bare_ionisation_energy_eV": 5.62, "bare_electron_affinity_eV": 4.24}, "film": {"formula": "RbLaS2", "space_group": "R-3m", "lattice_lengths_A": [4.295, 4.295, 22.82], "face": "(10-14)", "cells_in_the_ending": 1, "outer_planes_before_relaxing": "RbLaS, S at 0.4 Å", "on_the_relaxed_bare_face": "each element's outermost atom lies at a depth of 0.0 Å for Rb, 0.0 Å for S and 0.4 Å for La", "note": "The lattice lengths are the unstrained crystal's, and the bare levels the strained film's.", "hse06_gap_eV": 3.43, "r2scan_rvv10_gap_without_spin_orbit_coupling_eV": 2.92, "spin_orbit_coupling_included": true, "bare_ionisation_energy_eV": 5.13, "bare_electron_affinity_eV": 1.71}, "fit": "2 cells of RbLaS₂(10-14) on 3 of InP(110), with [1-210] along [1-10], in 73.5 Å² and 114 atoms; the film is strained by −2.8% and −3.1% in the plane and +1.6% along its normal", "values": {"valence_offset_eV": -1.14, "conduction_offset_eV": 0.9, "work_of_separation_J_per_m2": 0.61, "shortest_distance_across_A": 2.62, "interface_dipole_eV": -1.63, "alignment": "straddling (type I), with the lower conduction edge in InP and the higher valence edge in InP"}, "standard_errors": {}, "definitions": {"valence_offset_eV": "The film's valence edge less the substrate's.", "conduction_offset_eV": "The film's conduction edge less the substrate's.", "work_of_separation_J_per_m2": "The energy to part the interface into two relaxed slabs, with the film still strained.", "shortest_distance_across_A": "The shortest distance between an atom of the substrate and one of the film.", "interface_dipole_eV": "How far joining raises the film's levels against the substrate's, from where a common vacuum level puts them."}, "search": ["the learned potential PET-MAD, with D3's dispersion, relaxed 32 placings, and has a work of separation of 0.59 J/m² for this one", "InP ends, before relaxing and in one cell of its face, in InP, InP at 2.1 Å", "RbLaS₂ ends, before relaxing and in one cell of its face, in RbLaS, S at 0.4 Å"], "other_endings": [], "bonding": "shortest distance across 2.62 Å (S–In, the film's atom first); contacts within 1.17 times their covalent radii and 0.7 Å of both atoms' shortest: S–In 2.7 per nm² at 2.62–2.69 Å, La–P 2.7 per nm² at 3.03–3.04 Å, Rb–P 2.7 per nm² at 3.12–3.50 Å", "structure": {"cell_A": [[4.162, 0.0, 0.0], [0.0, 17.658, 0.0], [0.0, 0.0, 53.76]], "symbols": "In P In P In P In P In P In P In P In P In P In P In P In P In P In P In P In P In P In P In P In P In P In P In P In P In P In P In P In P In P In P In P In P In P S Rb La S S Rb La S S Rb La S S Rb La S S Rb La S S Rb La S S Rb La S S Rb La S S Rb La S S Rb La S S Rb La S S Rb La S", "substrate_atoms": 66, "positions_from_the_learned_potential_A": [[4.16, 17.24, 7.57], [2.08, 4.23, 6.91], [2.08, 2.93, 9.13], [0.0, 1.47, 9.23], [0.0, 17.64, 11.32], [2.08, 4.38, 11.26], [2.08, 2.94, 13.37], [0.0, 1.47, 13.37], [0.0, 0.0, 15.45], [2.08, 4.41, 15.45], [2.08, 2.94, 17.53], [0.0, 1.47, 17.53], [0.0, 0.0, 19.61], [2.08, 4.41, 19.61], [2.08, 2.94, 21.69], [0.0, 1.47, 21.69], [4.16, 17.62, 23.78], [2.08, 4.4, 23.73], [2.07, 2.98, 25.84], [4.16, 1.54, 25.79], [4.15, 0.13, 27.86], [2.07, 4.41, 27.95], [4.16, 5.47, 7.57], [2.08, 10.12, 6.91], [2.08, 8.82, 9.13], [0.0, 7.35, 9.23], [0.0, 5.87, 11.32], [2.08, 10.27, 11.26], [2.08, 8.83, 13.37], [0.0, 7.36, 13.37], [0.0, 5.89, 15.45], [2.08, 10.3, 15.45], [2.08, 8.83, 17.53], [0.0, 7.36, 17.53], [0.0, 5.89, 19.61], [2.08, 10.3, 19.61], [2.08, 8.83, 21.69], [0.0, 7.36, 21.69], [4.16, 5.82, 23.67], [2.08, 10.41, 23.71], [2.08, 8.8, 25.63], [4.16, 7.37, 25.64], [4.15, 5.67, 27.45], [2.07, 9.82, 27.89], [4.16, 11.35, 7.57], [2.08, 16.01, 6.91], [2.08, 14.7, 9.13], [0.0, 13.24, 9.23], [0.0, 11.75, 11.32], [2.08, 16.15, 11.26], [2.08, 14.72, 13.37], [0.0, 13.24, 13.37], [0.0, 11.77, 15.45], [2.08, 16.19, 15.45], [2.08, 14.72, 17.53], [0.0, 13.24, 17.53], [0.0, 11.77, 19.61], [2.08, 16.19, 19.61], [2.08, 14.72, 21.69], [0.0, 13.24, 21.69], [4.16, 11.89, 23.88], [2.08, 16.11, 23.86], [2.08, 14.74, 26.07], [4.16, 13.19, 26.17], [4.15, 11.19, 27.93], [2.07, 16.32, 28.09], [2.07, 14.84, 46.84], [4.15, 3.49, 46.85], [4.15, 16.65, 46.52], [2.07, 0.99, 46.45], [4.15, 16.81, 43.71], [2.07, 14.34, 43.53], [2.07, 1.14, 43.55], [4.15, 3.06, 43.32], [2.07, 1.14, 40.62], [4.15, 16.33, 40.39], [4.15, 3.09, 40.39], [2.07, 13.86, 40.16], [4.15, 3.12, 37.46], [2.07, 0.65, 37.22], [2.07, 13.9, 37.22], [4.15, 15.84, 36.99], [2.07, 13.91, 34.37], [4.16, 2.58, 34.12], [4.15, 15.83, 34.11], [2.07, 0.18, 33.76], [4.15, 15.65, 31.33], [2.07, 13.53, 30.2], [2.07, 17.51, 30.87], [4.15, 1.65, 30.03], [2.07, 6.01, 46.84], [4.15, 12.32, 46.85], [4.15, 7.83, 46.52], [2.07, 9.82, 46.45], [4.15, 7.98, 43.71], [2.07, 5.51, 43.53], [2.07, 9.97, 43.55], [4.15, 11.89, 43.32], [2.07, 9.97, 40.62], [4.15, 7.5, 40.39], [4.15, 11.92, 40.39], [2.07, 5.04, 40.16], [4.15, 11.95, 37.46], [2.07, 9.48, 37.22], [2.07, 5.07, 37.22], [4.15, 7.01, 36.99], [2.07, 5.08, 34.29], [4.15, 11.52, 33.94], [4.15, 7.05, 34.01], [2.07, 8.99, 33.75], [4.15, 7.03, 31.06], [2.08, 4.3, 31.06], [2.07, 9.03, 30.82], [4.15, 11.08, 30.62]], "relaxed_positions_A": [[4.16, 17.24, 7.57], [2.08, 4.23, 6.91], [2.08, 2.93, 9.13], [0.0, 1.47, 9.23], [0.0, 17.64, 11.32], [2.08, 4.38, 11.26], [2.08, 2.94, 13.37], [0.0, 1.47, 13.37], [0.0, 0.0, 15.45], [2.08, 4.41, 15.45], [2.08, 2.94, 17.53], [0.0, 1.47, 17.53], [0.0, 0.0, 19.61], [2.08, 4.41, 19.61], [2.08, 2.94, 21.69], [0.0, 1.47, 21.69], [4.16, 17.62, 23.78], [2.08, 4.39, 23.74], [2.08, 2.98, 25.86], [4.16, 1.55, 25.79], [4.15, 0.12, 27.87], [2.07, 4.41, 27.96], [4.16, 5.47, 7.57], [2.08, 10.12, 6.91], [2.08, 8.82, 9.13], [0.0, 7.35, 9.23], [0.0, 5.87, 11.32], [2.08, 10.27, 11.26], [2.08, 8.83, 13.37], [0.0, 7.36, 13.37], [0.0, 5.89, 15.45], [2.08, 10.3, 15.45], [2.08, 8.83, 17.53], [0.0, 7.36, 17.53], [0.0, 5.89, 19.61], [2.08, 10.3, 19.61], [2.08, 8.83, 21.69], [0.0, 7.36, 21.69], [4.16, 5.81, 23.67], [2.08, 10.41, 23.71], [2.08, 8.79, 25.62], [4.16, 7.38, 25.63], [4.15, 5.68, 27.45], [2.07, 9.79, 27.89], [4.16, 11.35, 7.57], [2.08, 16.01, 6.91], [2.08, 14.7, 9.13], [0.0, 13.24, 9.23], [0.0, 11.75, 11.32], [2.08, 16.15, 11.26], [2.08, 14.72, 13.37], [0.0, 13.24, 13.37], [0.0, 11.77, 15.45], [2.08, 16.19, 15.45], [2.08, 14.72, 17.53], [0.0, 13.24, 17.53], [0.0, 11.77, 19.61], [2.08, 16.19, 19.61], [2.08, 14.72, 21.69], [0.0, 13.24, 21.69], [4.16, 11.89, 23.89], [2.08, 16.11, 23.86], [2.08, 14.74, 26.08], [4.16, 13.18, 26.18], [4.16, 11.18, 27.94], [2.07, 16.31, 28.11], [2.07, 14.84, 46.86], [4.15, 3.5, 46.87], [4.15, 16.66, 46.54], [2.07, 1.0, 46.47], [4.15, 16.81, 43.73], [2.07, 14.34, 43.55], [2.07, 1.14, 43.58], [4.15, 3.07, 43.35], [2.07, 1.15, 40.65], [4.15, 16.34, 40.41], [4.15, 3.1, 40.41], [2.07, 13.87, 40.18], [4.15, 3.12, 37.48], [2.07, 0.65, 37.25], [2.07, 13.9, 37.25], [4.15, 15.84, 37.02], [2.07, 13.91, 34.38], [4.15, 2.59, 34.16], [4.15, 15.83, 34.13], [2.07, 0.19, 33.76], [4.15, 15.66, 31.34], [2.07, 13.53, 30.23], [2.07, 17.51, 30.89], [4.15, 1.64, 30.01], [2.07, 6.01, 46.86], [4.15, 12.33, 46.87], [4.15, 7.83, 46.54], [2.07, 9.82, 46.47], [4.15, 7.99, 43.73], [2.07, 5.51, 43.55], [2.07, 9.97, 43.58], [4.15, 11.9, 43.35], [2.07, 9.98, 40.65], [4.15, 7.51, 40.41], [4.15, 11.92, 40.41], [2.07, 5.04, 40.18], [4.15, 11.95, 37.48], [2.07, 9.48, 37.25], [2.07, 5.07, 37.25], [4.15, 7.01, 37.02], [2.07, 5.08, 34.3], [4.15, 11.52, 33.96], [4.15, 7.05, 34.04], [2.07, 8.99, 33.74], [4.15, 7.03, 31.06], [2.08, 4.28, 31.08], [2.07, 9.0, 30.83], [4.15, 11.07, 30.63]], "largest_force_eV_per_A": 0.062}, "run_times": ["structure search with the learned potential PET-MAD and D3 (114 atoms): 227 s on 16 vCPUs (AMD EPYC).", "r²SCAN+rVV10 potentials and edges of a bulk crystal in our DFT code, 2 runs (2 to 4 atoms): 6 to 13 s each on 16 vCPUs (AMD EPYC, Intel Xeon).", "HSE06 band edges of a bulk crystal in our DFT code, 2 runs (2 to 4 atoms): 11 to 19 s each on 16 vCPUs (AMD EPYC, Intel Xeon).", "r²SCAN+rVV10 relaxation of a slab in our DFT code, 3 runs (48 to 114 atoms): 69 to 132 s each on 16 vCPUs (AMD EPYC).", "r²SCAN+rVV10 single point of a slab in our DFT code, 3 runs (48 to 114 atoms): 23 to 121 s each on 16 vCPUs (AMD EPYC)."]}